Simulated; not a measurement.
{"formula": "Gd2WO6", "space_group": "P2/c", "property": "magnetic ground state among collinear orders", "method": {"name": "r²SCAN", "program": "dft", "known_error": "On compounds whose moments are Gd's in our tests, it told rightly whether a magnet has a net moment or is an antiferromagnet in 74 of 88, and gave a net moment to 14 of the 68 antiferromagnets. Its competing phases and elements may have used one too. Put on one zero, their energies agreed within 0.13 meV per atom in nine of ten, but about one magnetic run in fifty ended in another state."}, "notes": ["The moments are spins alone, and a site's is that within a sphere whose radius is about 0.4 of its atom's shortest bond.", "A label such as Gd1 counts that element's sites, in the structure's order.", "The values with spin–orbit coupling rest on a further run, with no atom moved and the spins started along c. All the others leave it out.", "In a wide-gap oxide of Ti, V, Nb, Ta, Mo or W, the gap in r²SCAN is typically 0 to 15% below the measured edge of absorption, by our tests."], "caution": "Some of these results are doubtful; see the notes after them.", "values": {"magnetic_order": "antiferromagnetic", "kind_of_order_is_decided_in_this_method": false, "net_moment_μB_per_formula_unit": 0.0, "site_moments_μB": {"Gd1": [6.88, -6.88], "Gd2": [6.85, -6.85], "Gd3": [6.85, -6.85]}, "with_spin_orbit": {"sizes_of_spin_moments_μB": {"Gd": 6.83}}, "without_it_on_the_same_k_points": {"sizes_of_spin_moments_μB": {"Gd": 6.86}}, "list_of_orders": [{"order": "the ground state's order (spins opposed in half of the Gd2–Gd3 pairs at 3.72 Å, all of the Gd1–Gd3 pairs at 3.75 Å and all of the Gd1–Gd2 pairs at 3.86 Å)", "energy_meV_per_magnetic_atom": -1.5}, {"order": "spins opposed in all of the Gd2–Gd3 pairs at 3.72 Å, all of the Gd1–Gd3 pairs at 3.75 Å and none of the Gd1–Gd2 pairs at 3.86 Å", "energy_meV_per_magnetic_atom": -1.5}, {"order": "spins opposed in all of the Gd2–Gd3 pairs at 3.72 Å, all of the Gd1–Gd3 pairs at 3.75 Å and all of the Gd1–Gd2 pairs at 3.86 Å", "energy_meV_per_magnetic_atom": -1.5}, {"order": "parallel spins", "energy_meV_per_magnetic_atom": 0}]}, "structure": {"cell": {"a": 7.702, "b": 5.405, "c": 11.492, "beta": 104.12}, "sites": [["Gd", "2e", 0, 0.1825, 0.25], ["Gd", "2f", 0.5, 0.2363, 0.25], ["Gd", "4g", 0.2991, 0.3085, 0.9229], ["W", "4g", 0.2208, 0.248, 0.6128], ["O", "4g", 0.0069, 0.1414, 0.889], ["O", "4g", 0.1362, 0.3483, 0.4544], ["O", "4g", 0.2092, 0.4909, 0.2266], ["O", "4g", 0.2826, 0.0378, 0.7691], ["O", "4g", 0.3527, 0.0142, 0.0703], ["O", "4g", 0.4354, 0.4624, 0.6038]], "relaxed_in": "r²SCAN", "starting_structure": "a guess, made by putting other elements into another crystal's structure, and relaxing or resizing it with learned potentials"}, "ground_state": {"method": "r²SCAN", "program": "dft", "energy_above_hull_meV_per_atom": 0}, "notes_on_the_results": {"notes": ["By their coarse meshes of k-points, the list's energies can be several meV off.", "The magnetic order is undecided, since the lowest states are too close to rank with confidence. One of them has a net moment of 3.5 μB per formula unit, and the values are for another. Spins are opposed in half of the Gd2–Gd3 pairs at 3.72 Å and in all of the Gd1–Gd3 pairs at 3.75 Å. The spins form alternating (101) layers, 2.8 Å apart.", "This is the lowest state found from 56 collinear starts. The list's distances and energies, per Gd, are from rougher runs with fewer k-points, on the structure relaxed from parallel spins. With the full k-points, and relaxed only where that promised a gain, this state lies 1.5 meV per Gd below parallel spins. Relaxing this order promised next to no gain, so its structure is the one to which the parallel start relaxed. In the rougher runs, an opposed order at −1.1 meV per Gd has a gap in r²SCAN that is 0.14 eV wider than parallel spins'. The list leaves out further states, from −1.3 up."]}}